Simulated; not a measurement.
{"material": "amorphous Sb₁₆S₆₆.₄Se₁₇.₆", "family": "chalcogenide glasses", "design": {"Ge": 0, "As": 0, "Sb": 16, "Si": 0, "Ga": 0, "chalcogens": {"S": 79, "Se": 21}}, "nominal_atomic_percent": {"Sb": 16, "S": 66.36, "Se": 17.64}, "method": "One small cell of this glass. Two learned potentials were used, both NEPs fitted to r²SCAN-D3. The second is the first, fitted further with 1,739 structures of Sb with S, Se or Te. The second quenched this cell from the melt, at the density of its own larger glasses. The first's quench, which is also among the runs, only gave the glass's own record its density. r²SCAN-D3 in the DFT code relaxed the atoms without spin, with the volume held, and HSE06 was run on the result. A gap lies between a cell's highest filled and lowest empty levels at Γ. The gap without tail states leaves about four orbitals per hundred atoms out of each band. The formation energy is from the elements' crystals, with no correction. The quench is many orders of magnitude faster than any real melt's, and the glass has no hydrogen or pores, so a deposited film may be denser or lighter. This composition may crystallise or unmix when it is really melted. The potentials' structures are approximate, which can leave the gaps a little too narrow, and the second's haven't been compared with measurements. No glass with Sb and without Ge was compared with measurements.", "check_against_measurements": "None of these values has been checked against measurements.", "atoms_in_the_cell": {"S": 54, "Sb": 14, "Se": 14}, "shows_crystalline_order": false, "formation_energy_ev_per_atom": -0.022, "r2scan_gap_ev": null, "r2scan_gap_without_tail_states_ev": 2.034, "hse06_gap_ev": null, "hse06_gap_without_tail_states_ev": 2.656, "relaxation": {"converged": true, "largest_force_left_ev_per_angstrom": 0.029}, "structure_from_the_learned_potential": {"cubic_cell_side_angstrom": 13.345, "positions_angstrom": {"S": [[0.088, 11.692, 2.685], [1.127, 3.275, 7.448], [6.191, 0.563, 9.618], [11.396, 10.383, 4.926], [5.746, 1.811, 11.237], [0.475, 5.655, 5.142], [1.653, 10.621, 5.763], [12.092, 13.218, 10.385], [6.522, 3.999, 3.595], [4.203, 9.913, 12.349], [5.324, 1.0, 4.108], [10.087, 1.924, 4.88], [11.878, 8.131, 7.06], [1.653, 12.66, 5.942], [2.923, 0.14, 11.856], [9.12, 1.307, 1.815], [7.21, 11.607, 0.002], [7.543, 7.289, 7.674], [9.207, 9.162, 1.348], [9.968, 2.725, 3.029], [12.468, 6.905, 1.924], [3.693, 11.105, 1.899], [1.562, 0.649, 13.259], [8.202, 9.314, 4.734], [13.054, 5.917, 11.803], [11.493, 11.672, 3.34], [7.085, 10.902, 7.719], [7.857, 5.339, 4.37], [2.63, 7.251, 10.853], [7.526, 1.722, 8.499], [4.832, 0.592, 12.591], [4.894, 6.011, 0.882], [13.317, 0.081, 8.751], [9.118, 0.488, 8.165], [10.627, 10.9, 12.094], [10.364, 6.886, 9.974], [3.487, 13.143, 6.761], [4.111, 9.287, 1.007], [2.215, 7.552, 7.377], [4.401, 5.471, 6.146], [2.692, 3.92, 12.298], [6.178, 12.711, 3.288], [0.624, 9.757, 2.469], [11.865, 11.093, 10.505], [7.736, 4.313, 0.009], [13.188, 3.55, 1.136], [3.616, 10.465, 8.741], [8.668, 6.298, 2.741], [4.85, 11.117, 3.587], [3.361, 12.497, 8.688], [2.904, 3.456, 3.37], [4.118, 3.829, 8.904], [8.054, 5.993, 12.255], [10.688, 4.924, 6.858]], "Sb": [[8.375, 11.517, 11.155], [12.273, 2.136, 7.749], [1.319, 9.746, 8.059], [11.578, 5.205, 0.31], [0.55, 2.744, 12.26], [6.349, 8.93, 6.306], [1.893, 6.154, 12.978], [12.197, 6.088, 8.431], [4.461, 5.374, 3.593], [11.5, 6.567, 5.168], [8.431, 12.367, 6.22], [8.641, 5.057, 10.022], [7.288, 8.37, 2.654], [9.09, 8.887, 8.687]], "Se": [[4.64, 8.007, 11.353], [10.551, 3.389, 10.776], [7.739, 9.029, 10.883], [10.613, 1.113, 0.18], [8.84, 11.322, 1.444], [10.824, 11.49, 6.797], [5.525, 4.122, 0.024], [12.694, 8.843, 0.853], [12.212, 1.341, 5.236], [5.014, 3.499, 6.924], [9.266, 1.596, 11.685], [2.44, 2.405, 9.01], [4.098, 1.858, 2.443], [1.719, 7.48, 5.199]]}}, "structure_relaxed_by_dft": {"cubic_cell_side_angstrom": 13.345, "positions_angstrom": {"S": [[0.806, 10.808, 2.737], [1.983, 2.774, 6.862], [6.276, 1.406, 8.198], [11.16, 10.524, 4.289], [6.128, 2.072, 10.214], [12.808, 5.131, 5.573], [1.411, 9.612, 5.985], [12.483, 0.248, 10.499], [5.946, 3.046, 3.247], [4.174, 11.114, 0.232], [3.899, 0.422, 4.417], [10.861, 2.017, 4.734], [11.576, 7.946, 7.493], [1.646, 11.612, 6.48], [3.292, 0.543, 11.073], [10.247, 3.102, 1.686], [7.801, 11.89, 0.628], [7.109, 7.504, 8.318], [8.429, 8.371, 1.225], [11.479, 3.377, 3.231], [11.583, 6.557, 1.719], [4.3, 10.397, 3.484], [2.403, 1.938, 12.268], [8.221, 8.643, 5.04], [12.674, 7.066, 11.532], [12.219, 11.79, 3.188], [7.439, 11.062, 7.838], [7.426, 4.104, 4.189], [1.647, 9.426, 11.783], [8.09, 1.964, 7.487], [5.353, 0.561, 11.353], [4.431, 5.833, 1.507], [0.518, 0.503, 9.043], [9.549, 0.582, 7.984], [10.729, 11.052, 11.645], [9.779, 6.689, 10.283], [3.627, 11.85, 7.007], [4.682, 9.626, 1.641], [1.659, 6.464, 7.83], [5.065, 6.541, 5.689], [2.676, 5.859, 11.011], [5.832, 0.01, 4.009], [0.438, 8.882, 2.954], [11.474, 11.779, 9.907], [6.891, 3.714, 0.082], [0.485, 4.216, 0.016], [3.724, 9.062, 8.731], [8.323, 5.503, 2.972], [5.994, 11.259, 4.238], [3.74, 11.133, 8.93], [2.228, 2.847, 2.748], [4.47, 4.815, 8.585], [8.088, 5.224, 12.707], [9.666, 5.146, 6.844]], "Sb": [[8.307, 11.827, 11.56], [13.006, 2.402, 7.616], [1.248, 8.85, 8.349], [11.656, 5.285, 12.869], [1.269, 3.845, 11.004], [6.124, 8.75, 6.5], [1.463, 7.138, 12.785], [11.366, 5.756, 8.565], [3.928, 4.467, 3.551], [10.843, 6.76, 5.423], [8.938, 12.226, 6.292], [8.209, 4.806, 10.297], [7.019, 7.647, 3.152], [8.7, 9.187, 9.075]], "Se": [[3.836, 9.803, 11.87], [10.199, 3.02, 10.338], [7.345, 9.473, 11.261], [11.128, 1.475, 0.304], [9.187, 10.402, 1.517], [11.212, 11.003, 6.499], [4.81, 4.368, 13.244], [12.322, 8.548, 1.21], [12.712, 1.059, 5.403], [5.759, 4.745, 6.792], [9.469, 1.578, 12.087], [3.307, 2.915, 8.649], [3.059, 0.864, 2.368], [1.307, 6.314, 5.656]]}}, "notes_on_the_results": {"why_null": "Values of r2scan_gap_ev and hse06_gap_ev that aren't known to be sound are left out."}, "run_times": ["the first learned potential's quench at 0.5 K/ps in LAMMPS, 4 melts to a run, 4 runs (399 to 401 atoms): 6,089 to 9,739 s each on 4 vCPUs (AMD EPYC).", "the second learned potential's quench at 0.5 K/ps in LAMMPS, 16 melts to a run: 6,458 s on 16 vCPUs (AMD EPYC).", "the second learned potential's quench of small cells in LAMMPS, 6 cells to a run: 127 s on 8 vCPUs (AMD EPYC).", "r²SCAN-D3 relaxation of the atoms in the DFT code, 6 cells to a run: 786 s on 16 vCPUs (Intel Xeon).", "HSE06 single point, 6 cells to a run: 286 s on 16 vCPUs (Intel Xeon).", "r²SCAN-D3 single point, 6 cells to a run: 84 s on 16 vCPUs (Intel Xeon)."]}